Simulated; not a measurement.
{"reaction": "MoCl5 + AlI3 → MoCl4I + AlClI2", "what": "Exchange of ligands in the gas: Cl on Mo changes places with I on the Al of AlI3.", "about": "One reaction of two uncharged molecules in the gas. The first is a precursor for atomic layer or chemical vapour deposition, a fragment of one or the product of its earlier exchanges, and the other a co-reactant, etchant, by-product or radical that it may meet. Such reactions run where doses overlap, and are only analogues of those on a surface. The reaction was listed by rule, so the same pair may react faster in another way, and its molecules may never have been made. Each is taken as a monomer, though some, such as BH3 and many of Al's, dimerise. Formulas show which atoms are joined, and no multiple bonds.", "method": {"program": "PySCF 2.15.1, in Gaussian basis sets with density fitting. Elements beyond Kr have scalar-relativistic core potentials, and lighter ones no relativity.", "search": "The learned potential OrbMol-v2 searched each molecule's shapes, conformers and spins. It sought the path from random guesses with the bonds half made, and by drawing the free molecules together, and followed each saddle down on both sides. Isomers of one complex are taken to interconvert freely.", "structures": "The lowest few forms of each molecule and the lowest path's saddles were relaxed in ωB97X-D3(BJ), in def2-TZVP with def2-SVP on C and H. So were that path's intermediates, and the reactants' complex and the deepest one where the potential binds them by over 34 kJ/mol, in one whole spin. That functional also gave the harmonic vibrations (by finite differences), the dipoles, the Mayer bond orders and the Hirshfeld charges, whose free atoms are spherical, spin-restricted Hartree–Fock ones.", "energies": "Single points on those structures in def2-TZVPD, with no counterpoise correction. ωB97M-V is the main method, and each molecule has the spin that is lowest in it. Open shells are unrestricted, and so is a singlet saddle, pair's complex or molecule with a partly filled d shell, where ωB97X-D3(BJ) finds that lower. Those states were tested for stability only in that functional, from which the others start. The d⁰ molecules of Cr, Ru and Os were tested too, unless a doubt says otherwise, but are taken as open shells only where all four functionals prefer that by 8 kJ/mol or more, since exact exchange favours it. Other singlet molecules are restricted and untested. r²SCAN has no exact exchange, and usually puts barriers too low. Spin–orbit coupling is left out, but for the levels of free O, OH and halogen atoms, which are from separate first-order PBE0 runs in our DFT code.", "CCSD(T)": "On restricted Hartree–Fock orbitals with a frozen core, in def2-TZVPP, plus MP2's change on going to def2-QZVPP. It isn't extrapolated to a complete basis. Transition metals' outer s and p shells, and the d shells of Ga to Br and In to I, are correlated in these valence bases with no counterpoise correction, which overbinds their saddles and complexes (by up to 26 kJ/mol, or 39%, in a few tests in MP2).", "thermal_terms": "Ideal gases at 1 bar, of rigid rotors with unscaled harmonic vibrations, each in one conformer. The entropy of modes under about 100 cm⁻¹ is damped by Grimme's formula. All the methods share these terms.", "rates": "Transition-state theory from the free reactants over each saddle, with Eckart's tunnelling. That is in series with their meeting, as hard spheres 5 Å across, and with the products' parting, by detailed balance with such a meeting (or for a single product, with its falling apart at kT/h). They're forward rates, in the limit of high pressure, with any complex in a steady state. An error of 10 kJ/mol changes one eightfold at 300 °C. The shared entropies' error can be tenfold too, and isn't in the spread."}, "known_errors": ["Against measurements on small molecules, ωB97M-V missed three of our five marks. Its reaction enthalpies are off by 7 kJ/mol on average (8%) in 27 cases with no transition metal, which passed, and by 20 (24%) in 14 with one, which missed. Its 16 rates of abstraction are off threefold on average, which passed. Its 12 other rates are off twentyfold, and their changes between like cases by 106%, which missed. The worst are its only two of transition metals: Ti(NMe2)4 with NH3 is ten million times too slow, for no known reason, and Fe(CO)4 with H2, which changes spin, 20,000 times too fast. Its 20 activation energies are off by 7 kJ/mol (42%), which missed. In that order CCSD(T), which lacks that Ti case, is off by 6%, 16%, elevenfold, eightfold and 21%. Four more cases have no calculated rate. Nearly all the rates are of silanes and germanes, and none is of Mo, W, Ru, Rh or Ir, nor of an exchange between centres, a silylation, an addition to an oxo or a transfer of O.", "In 47 random cases with a rate, most of them small, a separate search from other random starts gave one over ten times higher in 1 (2%), by 300,000 times, and over ten times lower in 2.", "DFT refines only the potential's lowest saddle for a stage, unless that fails. "], "molecules": {"MoCl5": {"spin": "doublet", "reacting_bonds": ["Mo–Cl 2.28 Å, order 1.13"], "charges_e": ["Mo +0.65"], "dipole_D": 1.23, "symmetry_number": 2}, "AlI3": {"spin": "singlet", "reacting_bonds": ["Al–I 2.43 Å, order 1.29"], "charges_e": ["Al +0.35"], "dipole_D": 0.01, "symmetry_number": 6}, "MoCl4I": {"spin": "doublet", "reacting_bonds": ["Mo–I 2.54 Å, order 1.31"], "charges_e": ["Mo +0.59"], "dipole_D": 0.55, "symmetry_number": 2}, "AlClI2": {"spin": "singlet", "reacting_bonds": ["Al–Cl 2.07 Å, order 1.26"], "charges_e": ["Al +0.41"], "dipole_D": 0.55, "symmetry_number": 2}}, "reaction_enthalpy_at_298_K_kJ_mol": {"ωB97M-V": -19.6, "PW6B95-D3(BJ)": -24.1, "PBE0-D3(BJ)": -20.4, "r²SCAN-D4": -20.7, "CCSD(T)": -27.5, "range": "7.9 kJ/mol, 35% of their mean size", "signs": "agree"}, "of_which_zero_point_kJ_mol": -0.5, "reaction_entropy_at_298_K_J_mol_K": 11.2, "ωB97M-V_reaction_free_energy_at_1_bar_kJ_mol": {"100 °C": -23.8, "200 °C": -24.9, "300 °C": -26.0, "400 °C": -27.1}, "paths": [{"whole_spin": "doublet", "tries": 64, "path": "The lowest found. A lower one may exist.", "stages": [{"no_barrier": "On the potential the free reactants can fall together into an intermediate with both the old and the new bonds with no barrier. ωB97X-D3(BJ) single points at 23 places on that approach, from +2 to -143 kJ/mol over those molecules in their lowest spins, show none over 4 kJ/mol, though one between two of them wouldn't show, and that functional and basis tend to bind more than ωB97M-V does."}, {"no_barrier": "On the potential the free products can fall together into an intermediate with both the old and the new bonds with no barrier. ωB97X-D3(BJ) single points at 21 places on that approach, from +4 to -113 kJ/mol over those molecules in their lowest spins, show none over 4 kJ/mol, though one between two of them wouldn't show, and that functional and basis tend to bind more than ωB97M-V does."}], "lowest_complexes_found": [{"what": "the products' complex", "enthalpy_over_the_free_reactants_at_298_K_kJ_mol": {"ωB97M-V": -113.0, "PW6B95-D3(BJ)": -127.4, "PBE0-D3(BJ)": -119.7, "r²SCAN-D4": -111.4, "range": "16.0 kJ/mol, 14% of their mean size", "signs": "agree"}, "entropy_at_298_K_J_mol_K": -188.4, "parting": ["Mo–Cl 2.58 Å, order 0.54", "Al–I 5.44 Å, order 0.00"], "forming": ["Mo–I 2.54 Å, order 1.39", "Al–Cl 2.22 Å, order 0.74"], "other_bonds_between_the_two": ["Cl–Al 2.24 Å, order 0.70"], "charge_on_the_first_reactants_atoms_e": 0.08, "spin_on_them": 0.91}, {"what": "an intermediate with both the old and the new bonds", "enthalpy_over_the_free_reactants_at_298_K_kJ_mol": {"ωB97M-V": -95.9, "PW6B95-D3(BJ)": -107.4, "PBE0-D3(BJ)": -102.1, "r²SCAN-D4": -87.3, "range": "20.1 kJ/mol, 20% of their mean size", "signs": "agree"}, "entropy_at_298_K_J_mol_K": -184.3, "parting": ["Mo–Cl 2.56 Å, order 0.57", "Al–I 2.59 Å, order 0.71"], "forming": ["Mo–I 2.83 Å, order 0.72", "Al–Cl 2.23 Å, order 0.73"], "charge_on_the_first_reactants_atoms_e": 0.11, "spin_on_them": 0.98}]}], "rates": {"no_saddle": "The methods enter only by the reaction's free energy, so their agreement says nothing of the rate's error.", "°C": [100, 200, 300, 400], "log10_rate_constant_cm3_per_molecule_and_s": {"hard spheres": [-9.8, -9.7, -9.7, -9.6]}, "ωB97M-V_log10_chance_per_collision": [0.0, 0.0, 0.0, 0.0], "ωB97M-V_limited_at_300_°C_by": "the reactants' meeting, so this is only a ceiling, and the need to line up can make the real rate far lower"}, "run_times": ["search over shapes, conformers and spins, with the learned potential OrbMol-v2, 4 runs (4 to 6 atoms): 13 to 25 s each on 4 vCPUs (AMD EPYC, Intel Xeon).", "ωB97X-D3(BJ) relaxations and vibrations, and single points in four functionals, in PySCF, 2 runs (6 atoms): 1,621 to 4,352 s each on 16 vCPUs (AMD EPYC).", "ωB97X-D3(BJ) relaxations and vibrations, and single points in four functionals, in PySCF, 2 runs (4 atoms): 91 to 127 s each on 8 vCPUs (AMD EPYC).", "search for a reaction's path, with the learned potential OrbMol-v2 (10 atoms): 166 s on 16 vCPUs (AMD EPYC).", "ωB97X-D3(BJ) single points along a path, in PySCF, 2 runs (10 atoms): 5,108 to 5,609 s each on 16 vCPUs (AMD EPYC).", "ωB97X-D3(BJ) relaxation of a complex, its vibrations, and single points in four functionals, in PySCF, 3 runs (10 atoms): 5,334 to 5,879 s each on 16 vCPUs (AMD EPYC).", "CCSD(T) in a triple-zeta basis, and MP2 in that and a quadruple-zeta one, in PySCF, 2 runs (6 atoms): 2,445 to 6,350 s each on 16 vCPUs (AMD EPYC).", "CCSD(T) in a triple-zeta basis, and MP2 in that and a quadruple-zeta one, in PySCF, 2 runs (4 atoms): 207 to 289 s each on 8 vCPUs (AMD EPYC)."]}